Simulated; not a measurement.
{"formula": "La4MgSi3O13", "space_group": "P6_3", "property": "Bader charges", "method": {"name": "r²SCAN, with Bader's analysis of the density", "program": "our DFT code", "known_error": "In our tests on over 100 crystals, our DFT code's and VASP's mean charges of an element differed by 0.01 e in the median, and by about 0.3 e at most, in perchlorates, where our DFT code's match a calculation with all the electrons."}, "notes": ["Sites are numbered by element in the order of the structure's list, and are given only where an element's atoms differ by 0.05 e or more.", "A Bader charge is not an oxidation state: in a salt it's usually smaller, and in an alloy it also counts how the atoms share the space.", "Our own script averages the atoms' charges, and gives any maximum of the density on a bond between two like atoms of a non-metal or metalloid to those atoms.", "The remaining notes are on the crystal's structure and ground state.", "The gap in r²SCAN is typically 20 to 30% too narrow, by our tests."], "structure": {"cell": {"a": 9.561, "c": 6.989}, "sites": [["La", "2b", "1/3", "2/3", 0], ["La", "6c", 0.015, 0.244, 0.2535], ["Mg", "2b", "1/3", "2/3", 0.4952], ["Si", "6c", 0.0284, 0.4059, 0.7567], ["O", "2a", 0, 0, 0.3274], ["O", "6c", 0.0488, 0.2926, 0.5963], ["O", "6c", 0.1117, 0.38, 0.948], ["O", "6c", 0.1349, 0.5971, 0.707], ["O", "6c", 0.1631, 0.6615, 0.2866]], "relaxed_in": "r²SCAN", "starting_structure": "a guess, made by putting other elements into another crystal's structure, and relaxing or resizing it with learned potentials"}, "values": {"mean_charges_e": {"La": 2.22, "Mg": 1.79, "Si": 3.3, "O": -1.58}, "charges_of_unlike_sites_e": {"O1": -1.35, "O2": -1.57, "O3": -1.57, "O4": -1.63, "O5": -1.63}, "mean_basin_volumes_Å3": {"La": 18.1, "Mg": 5.3, "Si": 2.8, "O": 14.7}}, "ground_state": {"method": "r²SCAN", "program": "our DFT code", "energy_above_hull_meV_per_atom": 0, "magnetic_order": "none"}, "run_times": {"this_property": ["Our DFT code, r²SCAN single point with Bader charges (42 atoms, 96 k-points): 32 s on 16 vCPUs (AMD EPYC)."]}}